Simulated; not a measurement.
{"material": "P4₂/mnm RuIn₃(101) on Pm-3m RbAu(110)", "family": "junctions of semiconductors and insulators", "design": {"substrate": "RbAu", "film": "RuIn3", "fit": 1}, "method": "One abrupt interface between two stoichiometric slabs in vacuum, at 0 K, with the film strained to the substrate. Indices are on the axes of each space group's standard setting. Each crystal was relaxed beforehand in r²SCAN+rVV10 in VASP. The learned potential PET-MAD ranked its faces and endings, and with D3 chose the arrangement, and but for magnetic metals and some other magnets set the film's thinning and inner displacements and each slab's far face, which DFT holds as they are. r²SCAN+rVV10 in our DFT code (PAW, 480 eV, dipole correction) relaxed up to 6 Å on each side of the interface, and the same atoms of each slab alone, for up to three pairs of endings. The values are those of the pair with the highest work of separation less the cost of its two cuts, which is the potential's less what the bare slabs gain in DFT. Band edges are those of the unstrained bulk crystals in HSE06, plus any spin–orbit shift from r²SCAN in VASP, lined up by the atoms' potentials in each slab's middle, and followed to the interface along any field there.", "check_against_measurements": {"summary": "The valence offsets were compared with published measurements on 103 pairs, whatever face was measured, and the conduction offsets on 40, many of them derived from measured gaps. They were 0.91 and 0.93 eV off (root mean square). Half of the valence offsets were within 0.38 eV, but 19 missed by over 1 eV, and the worst by 3.9 eV. Sorted afterwards, those with a face that is said to be made neutral by a partly filled plane, or with a warning of a field, did no better than predicting no change, and those with a gap of over 6 eV were about 1.2 eV off. The work and the dipole are unchecked. About a fifth of the library was added after this comparison: most of its magnets, ordered alloys and semimetals, every crystal of over 24 atoms, and those with Pr, Nd or a noble gas.", "properties": {"valence offset": {"bar": "missed, with a mean error in a change of 0.92 eV, against a bar of 0.35 and 1.76 for predicting no change", "least_change_taken_as_resolved": "0.95 eV"}, "conduction offset": {"bar": "missed, with a mean error in a change of 0.70 eV, against a bar of 0.35 and 1.42 for predicting no change", "least_change_taken_as_resolved": "0.95 eV"}}}, "warnings": ["Nothing tests how far the two crystals would react in time, or whether this interface could be grown. Other faces, endings or oxygen contents can give very different values."], "caution": "Some of these results are doubtful; see the notes after them.", "substrate": {"formula": "RbAu", "space_group": "Pm-3m", "lattice_lengths_A": [4.047, 4.047, 4.047], "face": "(110)", "cells_in_the_ending": 1, "outer_planes_before_relaxing": "RbAu, RbAu at 2.9 Å", "on_the_relaxed_bare_face": "each element's outermost atom lies at a depth of 0.0 Å for Rb and 0.2 Å for Au", "hse06_gap_eV": 0.18, "r2scan_rvv10_gap_without_spin_orbit_coupling_eV": 0.38, "spin_orbit_coupling_included": true, "bare_ionisation_energy_eV": 2.87, "bare_electron_affinity_eV": 2.69}, "film": {"formula": "RuIn3", "space_group": "P4_2/mnm", "lattice_lengths_A": [7.008, 7.008, 7.279], "face": "(101)", "cells_in_the_ending": 1, "outer_planes_before_relaxing": "In, In₂ at 0.5 Å, Ru₂ at 1.7 Å, In₂ at 2.1 Å (the cut goes through a plane of In₂, and leaves it partly filled, with In)", "on_the_relaxed_bare_face": "each element's outermost atom lies at a depth of 0.0 Å for In and 1.6 Å for Ru", "note": "The lattice lengths are the unstrained crystal's, and the bare levels the strained film's.", "hse06_gap_eV": 0.56, "r2scan_rvv10_gap_without_spin_orbit_coupling_eV": 0.38, "spin_orbit_coupling_included": true, "bare_ionisation_energy_eV": 4.56, "bare_electron_affinity_eV": 4.0}, "fit": "1 cell of RuIn₃(101) on 3 of RbAu(110), with [010] along [1-11], in 69.5 Å² and 128 atoms; the film is strained by +0.0% and −1.9% in the plane and +0.6% along its normal", "values": {"valence_offset_eV": 0.28, "conduction_offset_eV": 0.66, "work_of_separation_J_per_m2": 1.19, "shortest_distance_across_A": 2.7, "interface_dipole_eV": 1.98, "alignment": "a broken gap (type III), with the lower conduction edge in RbAu and the higher valence edge in RuIn₃"}, "standard_errors": {"valence_offset_eV": 0.2, "conduction_offset_eV": 0.2, "interface_dipole_eV": 0.2}, "definitions": {"valence_offset_eV": "The film's valence edge less the substrate's.", "conduction_offset_eV": "The film's conduction edge less the substrate's.", "work_of_separation_J_per_m2": "The energy to part the interface into two relaxed slabs, with the film still strained.", "shortest_distance_across_A": "The shortest distance between an atom of the substrate and one of the film.", "interface_dipole_eV": "How far joining raises the film's levels against the substrate's, from where a common vacuum level puts them.", "standard_errors": "Rough allowances for tied endings, a field in a slab, charge in r²SCAN's bands or a semimetal's gap on the k-mesh. They aren't statistical, and leave out the method's own error."}, "search": ["the learned potential PET-MAD, with D3's dispersion, relaxed 48 placings of 3 pairs of endings, and has a work of separation of 1.19 J/m² for this one", "RbAu ends, before relaxing and in one cell of its face, in RbAu, RbAu at 2.9 Å", "RuIn₃ ends, before relaxing and in one cell of its face, in In, In₂ at 0.5 Å, Ru₂ at 1.7 Å, In₂ at 2.1 Å (the cut goes through a plane of In₂, and leaves it partly filled, with In)"], "other_endings": ["in the same DFT with RuIn₃ ending in In, In at 0.5 Å, In at 1.1 Å, Ru₂ at 2.3 Å (the cut goes through a plane of In₂, and leaves it partly filled, with In), which ranks 0.10 J/m² behind: valence offset +0.14 eV, conduction offset +0.52 eV, dipole +1.68 eV and work of separation 1.01 J/m², with a bare ionisation energy of 4.41 eV for RuIn₃ and In–Au nearest across (its joined cell's furthest atom, of Au, moved 3.28 Å; less sure, for a field in a slab, charge in r²SCAN's own bands, states deep in a bare slab's gap, a rearranged joined cell and the start of a reaction or of mixing)", "in the same DFT with RuIn₃ ending in In, In₂ at 0.4 Å, Ru₂ at 0.8 Å, In₂ at 2.0 Å (the cut goes through a plane of In₂, and leaves it partly filled, with In), which ranks 0.26 J/m² behind: valence offset +0.12 eV, conduction offset +0.50 eV, dipole +1.58 eV and work of separation 0.96 J/m², with a bare ionisation energy of 4.33 eV for RuIn₃ and Ru–Au nearest across (its joined cell's furthest atom, of Au, moved 1.36 Å; less sure, for charge in r²SCAN's own bands, states deep in a bare slab's gap and a rearranged joined cell)"], "bonding": "shortest distance across 2.70 Å (In–Au, the film's atom first); contacts within 1.17 times their covalent radii and 0.7 Å of both atoms' shortest: In–Au 13.0 per nm² at 2.70–3.21 Å, Ru–Au 1.4 per nm² at 2.74 Å, In–Rb 2.9 per nm² at 3.42–3.77 Å, Ru–Rb 1.4 per nm² at 3.57 Å", "structure": {"cell_A": [[4.047, 5.723, 0.0], [-8.093, 5.723, 0.0], [0.0, 0.0, 60.48]], "symbols": "Rb Au Rb Au Rb Au Rb Au Rb Au Rb Au Rb Au Rb Au Rb Au Rb Au Rb Au Rb Au Rb Au Rb Au Rb Au Rb Au Rb Au Rb Au Rb Au Rb Au Rb Au Rb Au Rb Au Rb Au In In In Ru Ru In In In In In In Ru Ru In In In In In In Ru Ru In In In In In In Ru Ru In In In In In In Ru Ru In In In In In In Ru Ru In In In In In In Ru Ru In In In In In In Ru Ru In In In In In In Ru Ru In In In In In In Ru Ru In In In", "substrate_atoms": 48, "positions_from_the_learned_potential_A": [[-4.05, 8.59, 6.84], [-2.03, 5.73, 7.02], [-4.05, 5.73, 9.77], [-2.03, 8.59, 9.69], [-4.05, 8.58, 12.58], [-2.02, 5.72, 12.58], [-4.05, 5.72, 15.44], [-2.02, 8.58, 15.44], [-4.05, 8.58, 18.3], [-2.02, 5.72, 18.3], [-4.05, 5.72, 21.16], [-2.02, 8.58, 21.16], [-3.93, 8.67, 23.87], [-2.38, 5.42, 24.58], [-3.65, 7.29, 27.23], [-5.45, 4.42, 26.54], [-0.0, 2.87, 6.84], [-6.08, 5.73, 7.02], [-0.0, 0.0, 9.77], [2.02, 2.87, 9.69], [0.0, 2.86, 12.58], [-6.07, 5.72, 12.58], [0.0, 0.0, 15.44], [2.02, 2.86, 15.44], [0.0, 2.86, 18.3], [-6.07, 5.72, 18.3], [0.0, 0.0, 21.16], [2.02, 2.86, 21.16], [-0.05, 2.87, 23.96], [-5.91, 5.86, 24.27], [-0.42, 0.46, 26.86], [1.55, 2.35, 28.93], [-4.05, 2.87, 6.84], [2.02, 5.73, 7.02], [-0.0, 5.73, 9.77], [-2.03, 2.87, 9.69], [0.0, 8.58, 12.58], [2.02, 5.72, 12.58], [0.0, 5.72, 15.44], [-2.02, 2.86, 15.44], [0.0, 8.58, 18.3], [2.02, 5.72, 18.3], [0.0, 5.72, 21.16], [-2.02, 2.86, 21.16], [-0.12, 8.34, 23.91], [2.05, 5.62, 23.92], [0.3, 5.58, 26.83], [-2.61, 3.75, 26.81], [-2.02, 5.41, 53.64], [1.01, 4.33, 53.34], [-2.21, 8.52, 53.41], [-5.84, 5.01, 51.96], [-1.09, 3.35, 52.04], [-3.69, 3.44, 51.79], [1.09, 1.64, 51.82], [-3.91, 6.68, 51.47], [2.17, 6.58, 51.66], [-4.11, 9.82, 51.01], [-0.81, 5.78, 50.8], [-1.88, 8.14, 50.49], [1.41, 4.22, 50.53], [-0.86, 3.05, 49.38], [-5.64, 4.92, 49.33], [-5.91, 8.06, 48.86], [0.14, 8.06, 48.82], [-2.94, 7.28, 48.28], [1.86, 5.49, 48.27], [-1.94, 2.28, 47.09], [-5.21, 6.22, 47.09], [0.27, 0.69, 46.7], [-3.0, 4.65, 46.69], [0.06, 3.82, 46.29], [-1.96, 9.55, 46.29], [-0.15, 6.97, 45.88], [-4.97, 8.72, 45.9], [2.06, 5.36, 45.49], [-2.76, 7.15, 45.49], [-5.03, 6.09, 44.3], [-1.74, 2.16, 44.31], [-2.03, 5.31, 43.75], [-4.06, 11.03, 43.75], [0.95, 4.52, 43.19], [-2.34, 8.46, 43.19], [-6.14, 5.25, 42.01], [-1.32, 3.47, 42.01], [-3.93, 3.66, 41.61], [0.9, 1.9, 41.61], [-4.14, 6.79, 41.21], [1.94, 6.79, 41.21], [-4.35, 9.94, 40.8], [-1.08, 5.97, 40.82], [-2.14, 8.33, 40.41], [1.13, 4.4, 40.41], [-1.13, 3.34, 39.22], [-5.94, 5.13, 39.23], [-6.23, 8.28, 38.67], [-0.17, 8.28, 38.67], [-3.25, 7.49, 38.11], [1.55, 5.71, 38.11], [-2.25, 2.5, 36.92], [-5.52, 6.44, 36.93], [-0.04, 0.91, 36.53], [-3.31, 4.87, 36.53], [-0.24, 4.04, 36.13], [-2.26, 9.76, 36.13], [-0.46, 7.18, 35.72], [-5.28, 8.94, 35.74], [1.75, 5.58, 35.33], [-3.07, 7.37, 35.33], [-5.31, 6.31, 34.14], [-2.04, 2.32, 34.12], [-2.33, 5.52, 33.59], [3.71, 5.48, 33.57], [0.68, 4.82, 33.04], [-2.65, 8.65, 33.07], [-6.39, 5.44, 31.92], [-1.59, 3.64, 31.89], [-4.17, 3.88, 31.55], [0.63, 2.09, 31.61], [-4.42, 6.99, 30.91], [1.68, 7.02, 30.78], [-4.63, 10.06, 30.53], [-1.35, 6.12, 30.61], [-2.36, 8.56, 30.41], [0.87, 4.59, 30.4], [-1.16, 3.44, 29.07], [-6.2, 5.3, 29.12], [-0.44, 8.52, 28.57]], "relaxed_positions_A": [[-4.05, 8.59, 6.84], [-2.03, 5.73, 7.02], [-4.05, 5.73, 9.77], [-2.03, 8.59, 9.69], [-4.05, 8.58, 12.58], [-2.02, 5.72, 12.58], [-4.05, 5.72, 15.44], [-2.02, 8.58, 15.44], [-4.05, 8.58, 18.3], [-2.02, 5.72, 18.3], [-4.05, 5.72, 21.16], [-2.02, 8.58, 21.16], [-3.92, 8.75, 23.92], [-2.76, 5.4, 24.7], [-3.65, 7.4, 27.29], [-5.33, 4.47, 26.63], [-0.0, 2.87, 6.84], [-6.08, 5.73, 7.02], [-0.0, 0.0, 9.77], [2.02, 2.87, 9.69], [0.0, 2.86, 12.58], [-6.07, 5.72, 12.58], [0.0, 0.0, 15.44], [2.02, 2.86, 15.44], [0.0, 2.86, 18.3], [-6.07, 5.72, 18.3], [0.0, 0.0, 21.16], [2.02, 2.86, 21.16], [-0.11, 2.89, 23.94], [-5.71, 5.82, 24.29], [-0.35, 0.57, 26.79], [1.53, 2.35, 28.95], [-4.05, 2.87, 6.84], [2.02, 5.73, 7.02], [-0.0, 5.73, 9.77], [-2.03, 2.87, 9.69], [0.0, 8.58, 12.58], [2.02, 5.72, 12.58], [0.0, 5.72, 15.44], [-2.02, 2.86, 15.44], [0.0, 8.58, 18.3], [2.02, 5.72, 18.3], [0.0, 5.72, 21.16], [-2.02, 2.86, 21.16], [-0.18, 8.22, 23.93], [2.03, 5.61, 23.89], [0.3, 5.53, 26.85], [-2.6, 3.65, 26.85], [-1.99, 5.39, 53.66], [1.04, 4.31, 53.35], [-2.17, 8.5, 53.42], [-5.81, 4.99, 51.98], [-1.06, 3.33, 52.05], [-3.66, 3.41, 51.8], [1.12, 1.62, 51.83], [-3.88, 6.66, 51.48], [2.2, 6.56, 51.67], [-4.08, 9.8, 51.03], [-0.78, 5.76, 50.81], [-1.85, 8.12, 50.51], [1.44, 4.2, 50.54], [-0.83, 3.03, 49.39], [-5.61, 4.9, 49.35], [-5.88, 8.04, 48.88], [0.17, 8.04, 48.84], [-2.91, 7.25, 48.29], [1.89, 5.47, 48.28], [-1.91, 2.26, 47.1], [-5.18, 6.2, 47.1], [0.3, 0.67, 46.71], [-2.97, 4.63, 46.7], [0.09, 3.8, 46.31], [-1.93, 9.52, 46.31], [-0.12, 6.94, 45.9], [-4.94, 8.7, 45.91], [2.09, 5.34, 45.51], [-2.73, 7.13, 45.5], [-5.0, 6.07, 44.32], [-1.71, 2.14, 44.32], [-2.0, 5.29, 43.77], [-4.03, 11.01, 43.77], [0.98, 4.5, 43.21], [-2.31, 8.44, 43.2], [-6.11, 5.23, 42.02], [-1.29, 3.45, 42.02], [-3.9, 3.64, 41.63], [0.93, 1.88, 41.62], [-4.11, 6.77, 41.23], [1.97, 6.77, 41.23], [-4.32, 9.91, 40.82], [-1.05, 5.94, 40.83], [-2.11, 8.31, 40.42], [1.16, 4.37, 40.42], [-1.1, 3.32, 39.24], [-5.91, 5.11, 39.24], [-6.2, 8.26, 38.69], [-0.14, 8.25, 38.69], [-3.22, 7.47, 38.13], [1.58, 5.69, 38.12], [-2.22, 2.48, 36.94], [-5.49, 6.42, 36.94], [-0.0, 0.89, 36.55], [-3.27, 4.85, 36.54], [-0.21, 4.02, 36.15], [-2.23, 9.74, 36.14], [-0.43, 7.16, 35.74], [-5.25, 8.91, 35.75], [1.78, 5.56, 35.34], [-3.04, 7.34, 35.34], [-5.29, 6.29, 34.16], [-2.0, 2.31, 34.15], [-2.31, 5.5, 33.61], [3.73, 5.47, 33.56], [0.67, 4.81, 33.05], [-2.65, 8.66, 33.08], [-6.37, 5.41, 31.9], [-1.56, 3.64, 31.88], [-4.16, 3.9, 31.56], [0.65, 2.1, 31.65], [-4.42, 7.01, 30.96], [1.69, 7.0, 30.9], [-4.62, 10.08, 30.52], [-1.35, 6.14, 30.67], [-2.36, 8.57, 30.41], [0.87, 4.6, 30.39], [-1.21, 3.45, 29.15], [-6.17, 5.32, 29.15], [-0.41, 8.47, 28.65]], "largest_force_eV_per_A": 0.029}, "notes_on_the_results": {"warnings": ["The slab of RbAu carries a field, by which its levels are put 0.13 eV lower at the interface than in its middle. The values are less sure for that.", "Alone, the slab of RuIn₃ has states deep in its gap, as a face that isn't fully reconstructed does. Its bare levels, the dipole and the work may therefore be far from a real surface's, and so may the line-up where the crystals hardly bond.", "In r²SCAN's narrower gaps the two crystals' bands overlap, so charge that passes between them may make the offsets too small.", "The joined cell has rearranged, moving an atom of Au in RbAu by 2.2 Å, and another search could end elsewhere.", "The crystals have begun to react or mix, and the values include that. These atoms have lost at least half of their shortest bonds to their own crystal, and are bonded to the other: 1 Au of RbAu (from Rb to Ru)."]}, "run_times": ["structure search with the learned potential PET-MAD and D3 (128 atoms): 383 s on 16 vCPUs (AMD EPYC).", "r²SCAN+rVV10 potentials and edges of a bulk crystal in our DFT code, 2 runs (2 to 16 atoms): 3 to 7 s each on 16 vCPUs (AMD EPYC).", "HSE06 band edges of a bulk crystal in our DFT code (2 atoms): 4 s on 16 vCPUs (AMD EPYC).", "HSE06 band edges of a bulk crystal in our DFT code (16 atoms): 5 s on 60 vCPUs (AMD EPYC).", "r²SCAN+rVV10 relaxation of a slab in our DFT code, 7 runs (48 to 128 atoms): 55 to 318 s each on 16 vCPUs (AMD EPYC, Intel Xeon).", "r²SCAN+rVV10 single point of a slab in our DFT code, 7 runs (48 to 128 atoms): 19 to 373 s each on 16 vCPUs (AMD EPYC, Intel Xeon)."]}